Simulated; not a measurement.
{"material": "I4₁md NbP(001) on Fm-3m Cs₂PbCl₆(100)", "family": "metals on semiconductors and insulators", "design": {"substrate": "Cs2PbCl6", "film": "NbP", "fit": 1}, "method": "One abrupt interface between two stoichiometric slabs in vacuum, at 0 K, with the film strained to the substrate. The bulk runs that line the slabs up are on that build too, but HSE06's edges are from an earlier one, and keep the places that they have there against the middle of r²SCAN+rVV10's gap. Indices are on the axes of each space group's standard setting. Each crystal was relaxed beforehand in r²SCAN+rVV10 in VASP. The learned potential PET-MAD ranked its faces and endings, and with D3 chose the arrangement, and but for magnetic metals and some other magnets set the film's thinning and inner displacements and each slab's far face, which DFT holds as they are. On earlier builds of our DFT code (PAW, 480 eV, dipole correction), r²SCAN+rVV10 first relaxed up to 6 Å on each side of the interface, and the same atoms of each slab alone, for up to three pairs of endings. The reported pair is the one that then had the highest work of separation less the cost of its two cuts, which is the potential's less what the bare slabs gain in DFT. The (001) of NbP is cut with its metal outermost. Wherever its bare slab's outer plane isn't yet wholly of P, the method starts that slab again with its outer bilayer slid and turned over, so that each Nb lies over an atom of P in the next bilayer, and each P over one of Nb. The film is then joined to the substrate again. PET-MAD, with D3, tries 48 placings of the two relaxed slabs as rigid bodies, and r²SCAN+rVV10 relaxes the best. That cell ends 0.82 J/m² above the first, so the first is reported. In the reported joined cell, NbP's outer plane is still wholly of Nb. The other bare slab is the search's own, and may not be its lowest. Band edges are those of the unstrained bulk crystals in HSE06, plus any spin–orbit shift, lined up by the atoms' potentials in each slab's middle, and followed to the interface along any field there. The spin–orbit shifts of Cs₂PbCl₆ are HSE06's own, on that build. They're how far the whole zone's edges move, against the mean potential, when the coupling is turned on.", "check_against_measurements": {"summary": "The barriers were compared with published measurements on 249 pairs, whatever face was measured and with a pair's two barriers related by its measured gap, and were 0.45 eV off for electrons and 0.53 for holes (root mean square), with the largest misses on wide gaps. Their differences between two substrates under one metal beat predicting none, though for electrons only narrowly without the gaps of over 5 eV, but those between two metals on one substrate didn't: they were 0.44 eV off against 0.38, though 70% of those measured at 0.2 eV or more had the right sign. The works were compared with those of 62 pairs, mostly from liquid drops on ceramics or glass and then raised by 28% (the median by which the solid metals' calculated surface energies exceed their liquids' measured surface tensions), and were 0.76 J/m² too high on average, most of all on nitrides, SiC and diamond, and their differences were worse than predicting none (1.04 against 0.54 J/m²). The dipole is unchecked. Where two metals' barriers were calculated to differ by 0.65 eV or more, the measured difference was typically a third of that, so a ranking of metals is the calculation's, and may not hold in real contacts. The 25 electron barriers that were calculated at 0.6 eV or less, with 1.5 eV or more for holes, were 0.5 eV too low on average. About a fifth of the library was added after this comparison: most of its magnets, ordered alloys and semimetals, every crystal of over 24 atoms, and those with Pr, Nd or a noble gas. Eleven electron barriers with those metals, seven of them Cr's, were then 0.77 eV off, or 0.43 without Cr on BN, which was 2.2 eV too low. Three more were stopped unfinished.", "properties": {"electron barrier": {"bar": "missed, with an error in a change of substrate of 0.63 eV, against a bar of 0.40 and 1.31 for predicting no change", "least_change_taken_as_resolved": "0.65 eV"}, "hole barrier": {"bar": "missed, with an error in a change of substrate of 0.80 eV, against a bar of 0.40 and 1.71 for predicting no change", "least_change_taken_as_resolved": "0.8 eV"}}, "failed": {"a barrier's change between two metals on one substrate": "an error of 0.44 eV, against a bar of 0.40 and 0.38 for predicting no change", "work of separation": "an error in a change of 1.04 J/m², against a bar of 0.45 and 0.54 for predicting no change"}}, "known_limit": "Against measurements of liquid metals on crystals with a gap, this method's works of separation did worse than predicting no change. They are those of ideal, clean faces, and can be many times the measured ones, above all on diamond, SiC and nitrides. Our DFT code often warns that a k-mesh, which is shifted off Γ, lacks the crystal's symmetry. For 107 bulk crystals with that warning, the HSE06 gaps were within 0.1 eV of VASP's. Its effect on the slabs is untested.", "warnings": ["Nothing tests how far the two crystals would react in time, or whether this interface could be grown. Other faces, endings or oxygen contents can give very different values."], "caution": "Some of these results are doubtful; see the notes after them.", "substrate": {"formula": "Cs2PbCl6", "space_group": "Fm-3m", "lattice_lengths_A": [10.377, 10.377, 10.377], "face": "(100)", "cells_in_the_ending": 1, "outer_planes_before_relaxing": "CsCl, PbCl₄ at 2.6 Å (the cut goes through a plane of Cs₂Cl₂, and leaves it partly filled, with CsCl)", "on_the_relaxed_bare_face": "each element's outermost atom lies at a depth of 0.0 Å for Cl, 0.3 Å for Cs and 2.6 Å for Pb", "hse06_gap_eV": 2.43, "r2scan_rvv10_gap_without_spin_orbit_coupling_eV": 1.59, "spin_orbit_coupling_included": true, "bare_ionisation_energy_eV": 6.82, "bare_electron_affinity_eV": 4.38}, "film": {"formula": "NbP", "space_group": "I4_1md", "lattice_lengths_A": [3.334, 3.334, 11.399], "face": "(001)", "cells_in_the_ending": 1, "outer_planes_before_relaxing": "Nb, P at 0.9 Å, Nb at 2.8 Å", "on_the_relaxed_bare_face": "each element's outermost atom lies at a depth of 0.0 Å for P and 0.9 Å for Nb", "note": "The lattice lengths are the unstrained crystal's, and the bare levels the strained film's.", "bare_work_function_eV": 4.59}, "fit": "5 cells of NbP(001) on 1 of Cs₂PbCl₆(100), with [120] along [011], in 53.8 Å² and 86 atoms; the film is strained by −1.6% and −1.6% in the plane and +1.6% along its normal", "values": {"electron_barrier_eV": -0.1, "hole_barrier_eV": 2.54, "work_of_separation_J_per_m2": 1.02, "shortest_distance_across_A": 2.5, "interface_dipole_eV": 0.32}, "standard_errors": {"electron_barrier_eV": 0.2, "hole_barrier_eV": 0.2, "interface_dipole_eV": 0.2}, "definitions": {"electron_barrier_eV": "The substrate's conduction edge less the Fermi level.", "hole_barrier_eV": "The Fermi level less the substrate's valence edge.", "work_of_separation_J_per_m2": "The energy to part the interface into two relaxed slabs, with the film still strained.", "shortest_distance_across_A": "The shortest distance between an atom of the substrate and one of the film.", "interface_dipole_eV": "How far joining raises the film's levels against the substrate's, from where a common vacuum level puts them.", "standard_errors": "Rough allowances for tied endings, a field in a slab, charge in r²SCAN's bands or a semimetal's gap on the k-mesh. They aren't statistical, and leave out the method's own error."}, "search": ["the learned potential PET-MAD, with D3's dispersion, relaxed 32 placings, and has a work of separation of 0.85 J/m² for this one, against its own bare slabs", "Cs₂PbCl₆ ends, before relaxing and in one cell of its face, in CsCl, PbCl₄ at 2.6 Å (the cut goes through a plane of Cs₂Cl₂, and leaves it partly filled, with CsCl)", "NbP ends, before relaxing and in one cell of its face, in Nb, P at 0.9 Å, Nb at 2.8 Å"], "other_endings": [], "bonding": "shortest distance across 2.50 Å (Nb–Cl, the film's atom first); contacts within 1.17 times their covalent radii and 0.7 Å of both atoms' shortest: Nb–Cl 11.1 per nm² at 2.50–2.68 Å, Nb–Cs 1.9 per nm² at 3.10 Å", "structure": {"cell_A": [[7.337, 0.0, 0.0], [0.0, 7.337, 0.0], [0.0, 0.0, 50.4]], "symbols": "Cs Cl Pb Cl Cl Cl Cl Cl Cs Cs Cl Pb Cl Cl Cl Cl Cl Cs Cs Cl Pb Cl Cl Cl Cl Cl Cs Cs Cl Pb Cl Cl Cl Cl Cl Cs P Nb P Nb P Nb P Nb P Nb P Nb P Nb P Nb P Nb P Nb P Nb P Nb P Nb P Nb P Nb P Nb P Nb P Nb P Nb P Nb P Nb P Nb P Nb P Nb P Nb", "substrate_atoms": 36, "positions_from_the_learned_potential_A": [[3.66, 7.33, 7.66], [3.67, 3.66, 7.35], [3.67, 3.66, 9.92], [1.88, 5.46, 9.93], [5.45, 1.86, 9.93], [1.89, 1.86, 9.93], [5.45, 5.46, 9.93], [3.67, 3.67, 12.46], [0.01, 3.66, 12.53], [3.67, 7.33, 12.59], [7.34, 7.33, 12.63], [0.0, 0.0, 15.17], [5.54, 1.8, 15.17], [1.8, 5.54, 15.17], [5.54, 5.54, 15.17], [1.8, 1.8, 15.17], [0.0, -0.0, 17.72], [3.67, -0.0, 17.77], [-0.0, 3.67, 17.77], [3.67, 3.67, 17.82], [3.67, 3.67, 20.36], [1.87, 5.47, 20.36], [5.47, 1.87, 20.36], [1.87, 1.87, 20.36], [5.47, 5.47, 20.36], [3.69, 3.69, 22.91], [7.34, 3.68, 22.9], [3.65, 0.0, 23.0], [7.22, 7.3, 22.88], [7.3, 0.08, 25.43], [5.43, 1.98, 25.76], [1.91, 5.6, 25.67], [5.37, 5.64, 25.99], [1.9, 1.92, 25.54], [0.4, 0.31, 28.66], [0.13, 3.72, 27.51], [2.6, 3.28, 43.05], [1.86, 1.08, 42.12], [4.06, 4.02, 40.18], [3.33, 1.82, 39.18], [3.33, 5.49, 37.28], [2.59, 3.29, 36.31], [1.86, 4.75, 34.39], [1.13, 2.55, 33.41], [2.6, 3.27, 31.5], [1.83, 1.08, 30.62], [4.06, 0.35, 43.05], [3.33, 5.48, 42.12], [5.53, 1.08, 40.18], [4.8, 6.22, 39.18], [4.8, 2.55, 37.28], [4.06, 0.35, 36.31], [3.33, 1.82, 34.4], [2.6, 6.96, 33.41], [4.06, 0.35, 31.44], [3.33, 5.46, 30.64], [7.0, 1.81, 43.05], [6.27, 6.95, 42.12], [1.13, 2.55, 40.18], [0.4, 0.35, 39.18], [0.39, 4.02, 37.28], [7.0, 1.82, 36.31], [6.26, 3.28, 34.4], [5.52, 1.07, 33.4], [6.97, 1.83, 31.53], [6.3, 6.95, 30.63], [1.13, 6.22, 43.05], [0.4, 4.01, 42.12], [2.6, 6.95, 40.18], [1.86, 4.75, 39.18], [1.86, 1.08, 37.28], [1.13, 6.22, 36.31], [0.39, 0.35, 34.4], [6.99, 5.49, 33.41], [1.15, 6.21, 31.53], [0.39, 4.02, 30.7], [5.53, 4.75, 43.05], [4.8, 2.55, 42.12], [7.0, 5.48, 40.18], [6.27, 3.28, 39.18], [6.26, 6.95, 37.28], [5.53, 4.75, 36.31], [4.79, 6.22, 34.4], [4.06, 4.02, 33.42], [5.52, 4.76, 31.5], [4.79, 2.57, 30.65]], "relaxed_positions_A": [[3.66, 7.33, 7.66], [3.67, 3.66, 7.35], [3.67, 3.66, 9.92], [1.88, 5.46, 9.93], [5.45, 1.86, 9.93], [1.89, 1.86, 9.93], [5.45, 5.46, 9.93], [3.67, 3.67, 12.46], [0.01, 3.66, 12.53], [3.67, 7.33, 12.59], [7.34, 7.33, 12.63], [0.0, 0.0, 15.17], [5.54, 1.8, 15.17], [1.8, 5.54, 15.17], [5.54, 5.54, 15.17], [1.8, 1.8, 15.17], [0.0, 0.0, 17.72], [3.67, 0.0, 17.77], [0.0, 3.67, 17.77], [3.67, 3.67, 17.82], [3.67, 3.67, 20.36], [1.87, 5.47, 20.36], [5.47, 1.87, 20.36], [1.87, 1.87, 20.36], [5.47, 5.47, 20.36], [3.76, 3.67, 23.01], [7.38, 3.69, 22.66], [3.46, 0.02, 22.75], [7.0, 7.34, 22.89], [7.09, 0.02, 25.44], [3.62, 1.96, 28.63], [1.66, 5.61, 25.35], [4.85, 5.92, 28.61], [1.52, 1.9, 25.33], [0.58, 0.24, 28.6], [0.51, 3.8, 27.75], [2.74, 3.21, 43.12], [2.01, 1.01, 42.19], [4.21, 3.95, 40.25], [3.48, 1.75, 39.26], [3.47, 5.42, 37.36], [2.74, 3.22, 36.38], [2.0, 4.69, 34.47], [1.27, 2.48, 33.48], [2.76, 3.22, 31.6], [2.02, 1.06, 30.58], [4.21, 0.28, 43.12], [3.48, 5.41, 42.19], [5.68, 1.01, 40.25], [4.94, 6.15, 39.26], [4.94, 2.48, 37.36], [4.21, 0.28, 36.38], [3.47, 1.75, 34.47], [2.74, 6.89, 33.47], [4.21, 0.28, 31.57], [3.47, 5.4, 30.65], [7.14, 1.75, 43.12], [6.41, 6.88, 42.19], [1.27, 2.48, 40.25], [0.54, 0.28, 39.26], [0.54, 3.95, 37.36], [7.14, 1.75, 36.38], [6.41, 3.22, 34.47], [5.67, 1.01, 33.47], [7.12, 1.71, 31.55], [6.41, 6.83, 30.57], [1.27, 6.15, 43.12], [0.54, 3.95, 42.19], [2.74, 6.88, 40.25], [2.01, 4.68, 39.26], [2.01, 1.02, 37.36], [1.27, 6.15, 36.38], [0.54, 0.28, 34.47], [7.15, 5.43, 33.48], [1.3, 6.18, 31.55], [0.53, 3.94, 30.85], [5.68, 4.68, 43.12], [4.94, 2.48, 42.19], [7.14, 5.42, 40.25], [6.41, 3.22, 39.26], [6.41, 6.89, 37.36], [5.67, 4.69, 36.38], [4.94, 6.16, 34.47], [4.21, 3.95, 33.5], [5.65, 4.69, 31.61], [4.95, 2.5, 30.67]], "largest_force_eV_per_A": 0.047}, "notes_on_the_results": {"warnings": ["Cs₂PbCl₆'s bare levels, and so the dipole, are those of its partly filled plane, and may be far from a real surface's. So may the line-up, where the crystals hardly bond.", "The Fermi level has reached r²SCAN's own conduction band, whose carriers hold it back, so the barriers are less sure. The edges are read just behind the relaxed atoms.", "A negative barrier's size isn't reliable, since the edges were corrected after the charge had settled, and the k-mesh misses the band's extremum. It means that there is little or no barrier, and that the other is about the gap.", "The joined cell has rearranged, moving an atom of Cl in Cs₂PbCl₆ by 3.6 Å, and another search could end elsewhere.", "The crystals have begun to react or mix, and the values include that. These atoms have lost at least half of their shortest bonds to their own crystal, and are bonded to the other: 2 Cl of Cs₂PbCl₆ (from Pb to Nb).", "Alone, the slab of NbP has rearranged, moving an atom of Nb by 2.0 Å. Its bare levels are that slab's, and the work is measured against it.", "The new slab is one more start, and not a search of the face's reconstructions, and the second joined cell is one more placing. A lower joined cell would have a higher work, and could have another line-up and dipole. The comparison with measurements had each search's own bare slabs and joined cell, so it doesn't test a work that is found this way.", "The comparison with measurements had no search of the whole zone, and took every spin–orbit shift from r²SCAN, so it doesn't test how the edges of Cs₂PbCl₆ are found here."]}, "run_times": ["structure search with the learned potential PET-MAD and D3 (86 atoms): 198 s on 16 vCPUs (AMD EPYC).", "r²SCAN+rVV10 potentials and edges of a bulk crystal in our DFT code (9 atoms): 6 s on 16 vCPUs (AMD EPYC).", "HSE06 band edges of a bulk crystal in our DFT code (9 atoms): 17 s on 16 vCPUs (Intel Xeon).", "r²SCAN+rVV10 relaxation of a slab in our DFT code, 3 runs (36 to 86 atoms): 24 to 479 s each on 16 vCPUs (AMD EPYC, Intel Xeon).", "r²SCAN+rVV10 single point of a slab in our DFT code, 3 runs (36 to 86 atoms): 23 to 80 s each on 16 vCPUs (AMD EPYC, Intel Xeon).", "r²SCAN+rVV10 single point of a slab in our DFT code, 5 runs (36 to 86 atoms): 34 to 124 s each on 8 vCPUs (AMD EPYC, Intel Xeon).", "potentials and band edges of a bulk crystal in our DFT code, in r²SCAN+rVV10 (9 atoms): 4 s on 16 vCPUs (AMD EPYC).", "r²SCAN+rVV10 relaxation of a slab in our DFT code, 2 runs (50 to 86 atoms): 59 to 151 s each on 8 vCPUs (AMD EPYC).", "search of a film's placings with the learned potential PET-MAD and D3 (86 atoms): 46 s on 16 vCPUs (AMD EPYC).", "HSE06 band edges of Cs₂PbCl₆, at listed points and over the zone, in our DFT code (9 atoms): 24 s on 16 vCPUs (Intel Xeon).", "HSE06 band edges of Cs₂PbCl₆ over the zone, without and with spin–orbit coupling, each started from r²SCAN, in our DFT code (9 atoms): 201 s on 16 vCPUs (Intel Xeon)."]}